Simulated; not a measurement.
{"formula": "KSO3Cl", "space_group": "Pnma", "property": "effective masses", "method": {"name": "r²SCAN without spin–orbit coupling or phonons, as the bare bands' conductivity masses, averaged over each edge's carriers at 300 K", "program": "The DFT code and BoltzTraP2 26.3.1", "known_error": "We have no test on bands as narrow as its holes', whose masses depend strongly on the functional, and whose real carriers often hop as small polarons, while in our tests the electrons' masses of 12 semiconductors were 8% off HSE06's."}, "notes": ["A carrier's mass is the harmonic mean over directions.", "The distance to the next band is the least at one k-point, among the states within 0.1 eV of the edge.", "A density-of-states mass gives the effective density of states at 300 K, and can lie under the conductivity mass where a band isn't parabolic.", "Values are capped at 50 mₑ. A heavier mass is only rough, and the interpolation's noise can make it far too light.", "Coordinates of k are in the reciprocal axes of the conventional cell.", "The remaining notes are on the crystal's structure and ground state.", "The gap in r²SCAN is typically 20 to 30% too narrow, by our tests."], "structure": {"cell": {"a": 8.935, "b": 6.131, "c": 7.896}, "sites": [["K", "4c", 0.1709, 0.25, 0.1212], ["S", "4c", 0.0361, 0.25, 0.699], ["Cl", "4c", 0.2238, 0.25, 0.5315], ["O", "4c", 0.4109, 0.25, 0.9151], ["O", "8d", 0.0593, 0.0514, 0.795]], "relaxed_in": "r²SCAN", "starting_structure": "a guess, made by putting other elements into another crystal's structure, and relaxing or resizing it with learned potentials"}, "values": {"electron_mass_mₑ": 1.9, "electron_masses_by_direction_mₑ": {"along c": 1.6, "along a": 2.1, "along b": 2.3}, "electron_density_of_states_mass_mₑ": 1.7, "effective_density_of_conduction_states_at_300_K_per_cm3": 5.8e+19, "conduction_bottom_at": "Γ", "distance_to_the_next_conduction_band_eV": 0.11, "hole_mass_mₑ": 11, "hole_masses_by_direction_mₑ": {"along b": 4.1, "along c": "over 50", "along a": "over 50"}, "hole_density_of_states_mass_mₑ": 15, "effective_density_of_valence_states_at_300_K_per_cm3": 1.4e+21, "valence_top_at": "near k = (0, 0, 0.32)", "distance_to_the_next_valence_band_eV": 0.0}, "ground_state": {"method": "r²SCAN", "program": "dft", "energy_above_hull_meV_per_atom": 0, "magnetic_order": "none"}, "notes_on_the_results": {"notes": ["The valence band comes within 0.02 eV of its top at Γ too.", "Holes, whose edge lies at a point near k = (0, 0, 0.32): 4.09 mₑ along b, 57 along c and 68 along a, with a harmonic mean of 10.9. Their band comes within 0.02 eV of that edge at Γ, where the gap counts as direct. Their density-of-states mass, with all bands and valleys, is 14.9 mₑ. At the edge's own wavevector, the next band lies 0.02 eV lower. Among the states within 0.1 eV of the edge, that vertical distance falls to zero."]}, "run_times": {"this_property": ["r²SCAN single point with band energies, 5 runs (24 atoms, 24 k-points): from 8 s (bands at 30 k-points) to 68 s (bands at 320 k-points) on 16 vCPUs (Intel Xeon), summing to 2.5 min.", "BoltzTraP2, band interpolation and Boltzmann transport (24 atoms, 12 bands, 225 irreducible k-points): 4 s on 4 vCPUs (AMD EPYC).", "Together these used 40 vCPU-minutes."]}}